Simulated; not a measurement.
{"material": "Pm-3m SrTiO₃(110) on Pm-3m TlBr(110)", "family": "junctions of semiconductors and insulators", "design": {"substrate": "TlBr", "film": "SrTiO3", "fit": 1}, "method": "One abrupt interface between two stoichiometric slabs in vacuum, at 0 K, with the film strained to the substrate. Indices are on the axes of each space group's standard setting. Each crystal was relaxed beforehand in r²SCAN+rVV10 in VASP. The learned potential PET-MAD ranked its faces and endings, and with D3 chose the arrangement, and but for magnetic metals and some other magnets set the film's thinning and inner displacements and each slab's far face, which DFT holds as they are. r²SCAN+rVV10 in our DFT code (PAW, 480 eV, dipole correction) relaxed up to 6 Å on each side of the interface, and the same atoms of each slab alone, for up to three pairs of endings. The values are those of the pair with the highest work of separation less the cost of its two cuts, which is the potential's less what the bare slabs gain in DFT. Band edges are those of the unstrained bulk crystals in HSE06, plus any spin–orbit shift, lined up by the atoms' potentials in each slab's middle, and followed to the interface along any field there. The spin–orbit shifts of TlBr are HSE06's own, on that build. They're how far the whole zone's edges move, against the mean potential, when the coupling is turned on. The spin–orbit shifts of SrTiO₃ are from r²SCAN in VASP.", "check_against_measurements": {"summary": "The valence offsets were compared with published measurements on 103 pairs, whatever face was measured, and the conduction offsets on 40, many of them derived from measured gaps. They were 0.91 and 0.93 eV off (root mean square). Half of the valence offsets were within 0.38 eV, but 19 missed by over 1 eV, and the worst by 3.9 eV. Sorted afterwards, those with a face that is said to be made neutral by a partly filled plane, or with a warning of a field, did no better than predicting no change, and those with a gap of over 6 eV were about 1.2 eV off. The work and the dipole are unchecked. About a fifth of the library was added after this comparison: most of its magnets, ordered alloys and semimetals, every crystal of over 24 atoms, and those with Pr, Nd or a noble gas.", "properties": {"valence offset": {"bar": "missed, with a mean error in a change of 0.92 eV, against a bar of 0.35 and 1.76 for predicting no change", "least_change_taken_as_resolved": "0.95 eV"}, "conduction offset": {"bar": "missed, with a mean error in a change of 0.70 eV, against a bar of 0.35 and 1.42 for predicting no change", "least_change_taken_as_resolved": "0.95 eV"}}}, "warnings": ["Nothing tests how far the two crystals would react in time, or whether this interface could be grown. Other faces, endings or oxygen contents can give very different values."], "caution": "Some of these results are doubtful; see the notes after them.", "substrate": {"formula": "TlBr", "space_group": "Pm-3m", "lattice_lengths_A": [3.952, 3.952, 3.952], "face": "(110)", "cells_in_the_ending": 1, "outer_planes_before_relaxing": "TlBr, TlBr at 2.8 Å", "on_the_relaxed_bare_face": "each element's outermost atom lies at a depth of 0.0 Å for Br and 0.1 Å for Tl", "hse06_gap_eV": 1.81, "r2scan_rvv10_gap_without_spin_orbit_coupling_eV": 2.19, "spin_orbit_coupling_included": true, "bare_ionisation_energy_eV": 5.89, "bare_electron_affinity_eV": 4.08}, "film": {"formula": "SrTiO3", "space_group": "Pm-3m", "lattice_lengths_A": [3.902, 3.902, 3.902], "face": "(110)", "cells_in_the_ending": 1, "outer_planes_before_relaxing": "O, SrTiO at 1.4 Å, O₂ at 2.8 Å (the cut goes through a plane of O₂, and leaves it partly filled, with O)", "on_the_relaxed_bare_face": "each element's outermost atom lies at a depth of 0.0 Å for O, 1.0 Å for Sr and 1.0 Å for Ti", "note": "The lattice lengths are the unstrained crystal's, and the bare levels the strained film's.", "hse06_gap_eV": 3.34, "r2scan_rvv10_gap_without_spin_orbit_coupling_eV": 2.27, "spin_orbit_coupling_included": true, "bare_ionisation_energy_eV": 7.06, "bare_electron_affinity_eV": 3.72}, "fit": "1 cell of SrTiO₃(110) on 1 of TlBr(110), with [001] along [001], in 22.1 Å² and 49 atoms; the film is strained by +1.3% and +1.3% in the plane and −0.7% along its normal", "values": {"valence_offset_eV": -0.95, "conduction_offset_eV": 0.58, "work_of_separation_J_per_m2": 0.86, "shortest_distance_across_A": 2.76, "interface_dipole_eV": 0.22, "alignment": "straddling (type I), with the lower conduction edge in TlBr and the higher valence edge in TlBr"}, "standard_errors": {}, "definitions": {"valence_offset_eV": "The film's valence edge less the substrate's.", "conduction_offset_eV": "The film's conduction edge less the substrate's.", "work_of_separation_J_per_m2": "The energy to part the interface into two relaxed slabs, with the film still strained.", "shortest_distance_across_A": "The shortest distance between an atom of the substrate and one of the film.", "interface_dipole_eV": "How far joining raises the film's levels against the substrate's, from where a common vacuum level puts them."}, "search": ["the learned potential PET-MAD, with D3's dispersion, relaxed 32 placings, and has a work of separation of 0.89 J/m² for this one", "TlBr ends, before relaxing and in one cell of its face, in TlBr, TlBr at 2.8 Å", "SrTiO₃ ends, before relaxing and in one cell of its face, in O, SrTiO at 1.4 Å, O₂ at 2.8 Å (the cut goes through a plane of O₂, and leaves it partly filled, with O)"], "other_endings": [], "bonding": "shortest distance across 2.76 Å (O–Tl, the film's atom first); contacts within 1.17 times their covalent radii and 0.7 Å of both atoms' shortest: Ti–Br 4.5 per nm² at 3.08 Å, Sr–Tl 4.5 per nm² at 3.45 Å, Sr–Br 9.1 per nm² at 3.49 Å", "structure": {"cell_A": [[3.952, 0.0, 0.0], [0.0, 5.589, 0.0], [0.0, 0.0, 50.4]], "symbols": "Tl Br Tl Br Tl Br Tl Br Tl Br Tl Br Tl Br O Sr Ti O O O Sr Ti O O O Sr Ti O O O Sr Ti O O O Sr Ti O O O Sr Ti O O O Sr Ti O O", "substrate_atoms": 14, "positions_from_the_learned_potential_A": [[3.94, 5.58, 6.59], [1.96, 2.8, 6.6], [3.95, 2.8, 9.34], [1.97, 0.0, 9.33], [0.0, 0.0, 12.21], [1.98, 2.79, 12.21], [0.0, 2.79, 15.01], [1.98, 0.0, 15.01], [0.0, 0.0, 17.8], [1.98, 2.79, 17.8], [0.01, 2.82, 20.64], [1.99, 5.56, 20.53], [0.01, 0.1, 23.33], [1.99, 2.63, 23.78], [1.99, 5.13, 43.81], [0.02, 3.94, 42.74], [2.0, 0.94, 42.77], [0.02, 1.37, 42.86], [1.99, 2.83, 41.53], [2.0, 0.01, 41.23], [0.02, 1.18, 39.99], [2.0, 3.95, 40.03], [0.02, 4.02, 40.02], [1.99, 5.41, 38.65], [1.99, 2.61, 38.65], [0.02, 4.01, 37.28], [1.99, 1.22, 37.28], [0.02, 1.22, 37.28], [1.99, 2.61, 35.91], [1.99, 5.41, 35.91], [0.02, 1.22, 34.54], [1.99, 4.01, 34.54], [0.02, 4.01, 34.54], [1.99, 5.41, 33.17], [1.99, 2.61, 33.17], [0.02, 4.01, 31.8], [1.99, 1.22, 31.8], [0.02, 1.22, 31.8], [2.0, 2.58, 30.35], [2.0, 5.38, 30.5], [0.01, 1.2, 29.1], [1.96, 3.99, 29.04], [0.03, 4.05, 29.06], [2.0, 0.06, 27.89], [2.0, 2.9, 27.51], [0.01, 3.94, 26.3], [1.98, 1.07, 26.37], [0.02, 1.36, 26.36], [2.0, 5.3, 25.24]], "relaxed_positions_A": [[3.94, 5.58, 6.59], [1.96, 2.8, 6.6], [3.95, 2.8, 9.34], [1.97, 0.0, 9.33], [0.0, 0.0, 12.21], [1.98, 2.79, 12.21], [0.0, 2.79, 15.01], [1.98, 0.0, 15.01], [0.0, 0.0, 17.8], [1.98, 2.79, 17.8], [0.01, 2.84, 20.62], [1.98, 5.58, 20.51], [0.01, 0.12, 23.33], [1.99, 2.65, 23.71], [1.99, 5.12, 43.79], [0.02, 3.93, 42.72], [2.0, 0.93, 42.75], [0.02, 1.36, 42.84], [1.99, 2.82, 41.51], [2.0, 0.0, 41.21], [0.02, 1.17, 39.97], [2.0, 3.94, 40.01], [0.02, 4.02, 40.0], [1.99, 5.4, 38.63], [1.99, 2.61, 38.63], [0.02, 4.0, 37.26], [1.99, 1.21, 37.26], [0.02, 1.21, 37.26], [1.99, 2.61, 35.89], [1.99, 5.4, 35.89], [0.02, 1.21, 34.52], [1.99, 4.0, 34.52], [0.02, 4.0, 34.52], [1.99, 5.4, 33.15], [1.99, 2.61, 33.15], [0.02, 4.0, 31.78], [1.99, 1.21, 31.78], [0.02, 1.21, 31.78], [2.0, 2.58, 30.33], [2.0, 5.37, 30.48], [0.01, 1.2, 29.08], [1.96, 3.98, 29.03], [0.03, 4.05, 29.03], [1.99, 0.06, 27.87], [2.0, 2.9, 27.48], [0.01, 3.94, 26.29], [1.98, 1.07, 26.35], [0.02, 1.36, 26.34], [2.0, 5.3, 25.23]], "largest_force_eV_per_A": 0.04}, "notes_on_the_results": {"warnings": ["SrTiO₃'s bare levels, and so the dipole, are those of its partly filled plane, and may be far from a real surface's. So may the line-up, where the crystals hardly bond.", "The comparison with measurements had no search of the whole zone, and took every spin–orbit shift from r²SCAN, so it doesn't test how the edges of TlBr are found here."]}, "run_times": ["structure search with the learned potential PET-MAD and D3 (49 atoms): 141 s on 16 vCPUs (AMD EPYC).", "r²SCAN+rVV10 potentials and edges of a bulk crystal in our DFT code, 2 runs (2 to 5 atoms): 4 to 5 s each on 16 vCPUs (AMD EPYC, Intel Xeon).", "HSE06 band edges of a bulk crystal in our DFT code, 2 runs (2 to 5 atoms): 5 s each on 16 vCPUs (AMD EPYC, Intel Xeon).", "r²SCAN+rVV10 relaxation of a slab in our DFT code, 3 runs (14 to 49 atoms): 14 to 91 s each on 16 vCPUs (AMD EPYC).", "r²SCAN+rVV10 single point of a slab in our DFT code, 3 runs (14 to 49 atoms): 10 to 72 s each on 16 vCPUs (AMD EPYC, Intel Xeon).", "HSE06 band edges of TlBr, at listed points and over the zone, in our DFT code (2 atoms): 7 s on 16 vCPUs (AMD EPYC).", "HSE06 band edges of TlBr over the zone, without and with spin–orbit coupling, each started from r²SCAN, in our DFT code (2 atoms): 58 s on 16 vCPUs (Intel Xeon).", "HSE06 band edges of SrTiO₃, at listed points and over the zone, in our DFT code (5 atoms): 12 s on 16 vCPUs (Intel Xeon)."]}